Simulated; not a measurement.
{"material": "Cmcm BaPd(010) on I-42m NiSi₃P₄(101)", "family": "metals on semiconductors and insulators", "design": {"substrate": "NiSi3P4", "film": "BaPd", "fit": 1}, "method": "One abrupt interface between two stoichiometric slabs in vacuum, at 0 K, with the film strained to the substrate. Indices are on the axes of each space group's standard setting. Each crystal was relaxed beforehand in r²SCAN+rVV10 in VASP. The learned potential PET-MAD ranked its faces and endings, and with D3 chose the arrangement, and but for magnetic metals and some other magnets set the film's thinning and inner displacements and each slab's far face, which DFT holds as they are. r²SCAN+rVV10 in our DFT code (PAW, 480 eV, dipole correction) relaxed up to 6 Å on each side of the interface, and the same atoms of each slab alone, for up to three pairs of endings. The values are those of the pair with the highest work of separation less the cost of its two cuts, which is the potential's less what the bare slabs gain in DFT. Band edges are those of the unstrained bulk crystals in HSE06, plus any spin–orbit shift from r²SCAN in VASP, lined up by the atoms' potentials in each slab's middle, and followed to the interface along any field there.", "check_against_measurements": {"summary": "The barriers were compared with published measurements on 249 pairs, whatever face was measured and with a pair's two barriers related by its measured gap, and were 0.45 eV off for electrons and 0.53 for holes (root mean square), with the largest misses on wide gaps. Their differences between two substrates under one metal beat predicting none, though for electrons only narrowly without the gaps of over 5 eV, but those between two metals on one substrate didn't: they were 0.44 eV off against 0.38, though 70% of those measured at 0.2 eV or more had the right sign. The works were compared with those of 62 pairs, mostly from liquid drops on ceramics or glass and then raised by 28% (the median by which the solid metals' calculated surface energies exceed their liquids' measured surface tensions), and were 0.76 J/m² too high on average, most of all on nitrides, SiC and diamond, and their differences were worse than predicting none (1.04 against 0.54 J/m²). The dipole is unchecked. Where two metals' barriers were calculated to differ by 0.65 eV or more, the measured difference was typically a third of that, so a ranking of metals is the calculation's, and may not hold in real contacts. The 25 electron barriers that were calculated at 0.6 eV or less, with 1.5 eV or more for holes, were 0.5 eV too low on average. About a fifth of the library was added after this comparison: most of its magnets, ordered alloys and semimetals, every crystal of over 24 atoms, and those with Pr, Nd or a noble gas. Eleven electron barriers with those metals, seven of them Cr's, were then 0.77 eV off, or 0.43 without Cr on BN, which was 2.2 eV too low. Three more were stopped unfinished.", "properties": {"electron barrier": {"bar": "missed, with an error in a change of substrate of 0.63 eV, against a bar of 0.40 and 1.31 for predicting no change", "least_change_taken_as_resolved": "0.65 eV"}, "hole barrier": {"bar": "missed, with an error in a change of substrate of 0.80 eV, against a bar of 0.40 and 1.71 for predicting no change", "least_change_taken_as_resolved": "0.8 eV"}}, "failed": {"a barrier's change between two metals on one substrate": "an error of 0.44 eV, against a bar of 0.40 and 0.38 for predicting no change", "work of separation": "an error in a change of 1.04 J/m², against a bar of 0.45 and 0.54 for predicting no change"}}, "known_limit": "Against measurements of liquid metals on crystals with a gap, this method's works of separation did worse than predicting no change. They are those of ideal, clean faces, and can be many times the measured ones, above all on diamond, SiC and nitrides. Our DFT code often warns that a k-mesh, which is shifted off Γ, lacks the crystal's symmetry. For 107 bulk crystals with that warning, the HSE06 gaps were within 0.1 eV of VASP's. Its effect on the slabs is untested.", "warnings": ["Nothing tests how far the two crystals would react in time, or whether this interface could be grown. Other faces, endings or oxygen contents can give very different values."], "caution": "Some of these results are doubtful; see the notes after them.", "substrate": {"formula": "NiSi3P4", "space_group": "I-42m", "lattice_lengths_A": [5.155, 5.155, 10.338], "face": "(101)", "cells_in_the_ending": 2, "outer_planes_before_relaxing": "Ni, P₂ at 0.6 Å, Si₂ at 1.2 Å, P₂ at 1.7 Å", "on_the_relaxed_bare_face": "each element's outermost atom lies at a depth of 0.0 Å for P, 0.3 Å for Ni and 0.7 Å for Si", "hse06_gap_eV": 0.91, "r2scan_rvv10_gap_without_spin_orbit_coupling_eV": 0.42, "spin_orbit_coupling_included": false, "bare_ionisation_energy_eV": 5.7, "bare_electron_affinity_eV": 4.79}, "film": {"formula": "BaPd", "space_group": "Cmcm", "lattice_lengths_A": [4.395, 11.812, 4.611], "face": "(010)", "cells_in_the_ending": 1, "outer_planes_before_relaxing": "Ba, Pd at 0.8 Å, Pd at 2.5 Å", "on_the_relaxed_bare_face": "each element's outermost atom lies at a depth of 0.0 Å for Ba and 1.0 Å for Pd", "note": "The lattice lengths are the unstrained crystal's, and the bare levels the strained film's.", "bare_work_function_eV": 2.09}, "fit": "6 cells of BaPd(010) on 4 of NiSi₃P₄(101), with [102] along [010], in 119.1 Å² and 208 atoms; the film is strained by +2.1% and −4.0% in the plane and +1.1% along its normal", "values": {"electron_barrier_eV": 0.59, "hole_barrier_eV": 0.32, "work_of_separation_J_per_m2": 1.74, "shortest_distance_across_A": 2.35, "interface_dipole_eV": -3.29}, "standard_errors": {"work_of_separation_J_per_m2": 0.04, "electron_barrier_eV": 0.23, "hole_barrier_eV": 0.23, "interface_dipole_eV": 0.3, "shortest_distance_across_A": 0.01}, "definitions": {"electron_barrier_eV": "The substrate's conduction edge less the Fermi level.", "hole_barrier_eV": "The Fermi level less the substrate's valence edge.", "work_of_separation_J_per_m2": "The energy to part the interface into two relaxed slabs, with the film still strained.", "shortest_distance_across_A": "The shortest distance between an atom of the substrate and one of the film.", "interface_dipole_eV": "How far joining raises the film's levels against the substrate's, from where a common vacuum level puts them.", "standard_errors": "Rough allowances for tied endings, a field in a slab, charge in r²SCAN's bands or a semimetal's gap on the k-mesh. They aren't statistical, and leave out the method's own error."}, "search": ["the learned potential PET-MAD, with D3's dispersion, relaxed 32 placings of 2 pairs of endings, and has a work of separation of 1.83 J/m² for this one", "NiSi₃P₄(101) is made neutral by a partly filled outer plane, and ends, before relaxing and in 2 cells of its face, in Ni, P₂ at 0.6 Å, Si₂ at 1.2 Å, P₂ at 1.7 Å", "BaPd ends, before relaxing and in one cell of its face, in Ba, Pd at 0.8 Å, Pd at 2.5 Å"], "other_endings": ["in the same DFT with NiSi₃P₄ ending in Si, P₂ at 0.6 Å, Si₂ at 1.2 Å, P₂ at 1.7 Å, which ranks 0.02 J/m² behind: electron barrier 0.37 eV, hole barrier 0.54 eV, dipole −2.85 eV and work of separation 1.81 J/m², with a bare ionisation energy of 5.48 eV for NiSi₃P₄ and Pd–Si nearest across (its joined cell's furthest atom, of Si, moved 1.23 Å; less sure, for states deep in a bare slab's gap, a rearranged joined cell and a rearranged bare slab)", "another pair of endings ties with the first, in this ranking or in the potential's alone, so its values could have come first"], "bonding": "shortest distance across 2.35 Å (Pd–P, the film's atom first); contacts within 1.17 times their covalent radii and 0.7 Å of both atoms' shortest: Pd–P 3.4 per nm² at 2.35–2.48 Å, Pd–Si 1.7 per nm² at 2.39–2.42 Å, Pd–Ni 1.7 per nm² at 2.74–3.00 Å, Ba–Ni 3.4 per nm² at 2.89–3.54 Å, Ba–P 7.6 per nm² at 3.01–3.57 Å, Ba–Si 5.0 per nm² at 3.17–3.58 Å", "structure": {"cell_A": [[-10.31, 0.0, 0.0], [-5.155, -11.552, 0.0], [0.0, 0.0, 46.08]], "symbols": "Ni P P Si Si P P Si Si P P Si Si P P Ni Ni P P Si Si P P Si Si P P Si Si P P Ni Ni P P Si Si P P Si Si P P Si Si P P Ni Ni P P Si Si P P Si Si P P Si Si P P Ni Ni P P Si Si P P Si Si P P Si Si P P Ni Ni P P Si Si P P Si Si P P Si Si P P Ni Ni P P Si Si P P Si Si P P Si Si P P Ni Ni P P Si Si P P Si Si P P Si Si P P Ni Ni P P Si Si P P Si Si P P Si Si P P Ni Ni P P Si Si P P Si Si P P Si Si P P Ni Ba Pd Pd Ba Ba Pd Pd Ba Ba Pd Pd Ba Ba Pd Pd Ba Ba Pd Pd Ba Ba Pd Pd Ba Ba Pd Pd Ba Ba Pd Pd Ba Ba Pd Pd Ba Ba Pd Pd Ba Ba Pd Pd Ba Ba Pd Pd Ba", "substrate_atoms": 160, "positions_from_the_learned_potential_A": [[-4.28, -0.57, 7.09], [-6.64, -4.06, 6.56], [-9.22, -9.93, 6.7], [-7.82, -2.3, 7.31], [-9.96, -8.48, 8.24], [-6.34, -0.64, 7.8], [-9.09, -6.42, 7.73], [-7.86, -10.59, 8.29], [-10.46, -4.58, 8.23], [-8.99, -3.03, 9.12], [-6.78, -8.76, 9.13], [-10.24, -1.21, 9.57], [-7.81, -6.81, 9.53], [-9.06, -10.94, 10.18], [-6.46, -5.1, 10.13], [-10.3, -9.17, 10.55], [-7.7, -3.47, 10.78], [-6.5, -1.78, 11.29], [-9.08, -7.52, 11.29], [-7.73, -11.51, 11.86], [-10.31, -5.74, 11.86], [-6.4, -9.74, 12.37], [-8.98, -3.97, 12.37], [-7.73, -8.05, 13.02], [-10.31, -2.28, 13.02], [-8.98, -0.58, 13.66], [-6.4, -6.36, 13.66], [-10.31, -10.36, 14.17], [-7.73, -4.59, 14.17], [-9.06, -8.55, 14.76], [-6.49, -2.78, 14.76], [-10.31, -6.9, 15.32], [-7.73, -1.12, 15.32], [-6.49, -11.02, 15.89], [-9.06, -5.25, 15.89], [-7.73, -9.21, 16.48], [-10.31, -3.44, 16.48], [-6.4, -7.44, 16.99], [-8.98, -1.67, 16.99], [-7.73, -5.75, 17.63], [-10.31, -11.53, 17.63], [-8.98, -9.83, 18.27], [-6.4, -4.06, 18.27], [-10.31, -8.06, 18.78], [-7.73, -2.29, 18.78], [-9.06, -6.25, 19.37], [-6.49, -0.48, 19.37], [-10.31, -4.6, 19.94], [-7.73, -10.38, 19.94], [-6.49, -8.72, 20.5], [-9.06, -2.95, 20.5], [-7.73, -6.91, 21.09], [-10.31, -1.14, 21.09], [-6.4, -5.14, 21.6], [-8.98, -10.92, 21.6], [-7.73, -3.45, 22.24], [-10.31, -9.23, 22.24], [-8.98, -7.53, 22.89], [-6.4, -1.76, 22.89], [-10.31, -5.76, 23.4], [-7.73, -11.54, 23.4], [-9.08, -3.96, 23.97], [-6.53, -9.72, 23.99], [-10.35, -2.31, 24.55], [-7.82, -8.1, 24.62], [-6.5, -6.45, 25.07], [-9.1, -0.65, 25.1], [-7.66, -4.59, 25.65], [-10.22, -10.34, 25.68], [-6.39, -2.8, 26.05], [-8.98, -8.58, 26.42], [-7.82, -1.21, 26.89], [-10.4, -6.82, 27.04], [-8.81, -5.19, 27.48], [-6.49, -11.02, 27.54], [-10.38, -3.69, 28.24], [-7.8, -9.34, 28.36], [-9.08, -1.67, 28.68], [-6.34, -7.57, 28.77], [-6.78, -5.51, 28.3], [-9.44, -0.57, 7.09], [-11.79, -4.06, 6.56], [-14.38, -9.93, 6.7], [-2.67, -2.3, 7.31], [-4.81, -8.48, 8.24], [-1.18, -0.64, 7.8], [-3.93, -6.42, 7.73], [-13.01, -10.59, 8.29], [-5.31, -4.58, 8.23], [-3.84, -3.03, 9.12], [-11.93, -8.76, 9.13], [-5.09, -1.21, 9.57], [-12.96, -6.81, 9.53], [-14.22, -10.94, 10.18], [-11.62, -5.1, 10.13], [-5.14, -9.17, 10.55], [-2.55, -3.47, 10.78], [-1.35, -1.78, 11.29], [-3.93, -7.52, 11.29], [-12.89, -11.51, 11.86], [-5.15, -5.74, 11.86], [-11.55, -9.74, 12.37], [-3.82, -3.97, 12.37], [-12.89, -8.05, 13.02], [-5.15, -2.28, 13.02], [-3.82, -0.58, 13.66], [-11.55, -6.36, 13.66], [-5.15, -10.36, 14.17], [-2.58, -4.59, 14.17], [-3.91, -8.55, 14.76], [-1.33, -2.78, 14.76], [-5.15, -6.9, 15.32], [-2.58, -1.12, 15.32], [-11.64, -11.02, 15.89], [-3.91, -5.25, 15.89], [-12.89, -9.21, 16.48], [-5.15, -3.44, 16.48], [-11.55, -7.44, 16.99], [-3.82, -1.67, 16.99], [-2.58, -5.75, 17.63], [-5.15, -11.53, 17.63], [-14.13, -9.83, 18.27], [-11.55, -4.06, 18.27], [-5.15, -8.06, 18.78], [-2.58, -2.29, 18.78], [-3.91, -6.25, 19.37], [-1.33, -0.48, 19.37], [-5.15, -4.6, 19.94], [-12.89, -10.38, 19.94], [-11.64, -8.72, 20.5], [-3.91, -2.95, 20.5], [-12.89, -6.91, 21.09], [-5.15, -1.14, 21.09], [-11.55, -5.14, 21.6], [-14.13, -10.92, 21.6], [-2.58, -3.45, 22.24], [-5.15, -9.23, 22.24], [-3.82, -7.53, 22.89], [-1.25, -1.76, 22.89], [-5.15, -5.76, 23.4], [-12.89, -11.54, 23.4], [-3.88, -3.96, 23.98], [-11.62, -9.73, 23.99], [-5.08, -2.25, 24.45], [-12.87, -8.07, 24.51], [-11.57, -6.46, 25.1], [-3.86, -0.64, 25.15], [-2.39, -4.58, 25.61], [-5.21, -10.41, 25.73], [-11.49, -2.8, 26.31], [-3.92, -8.6, 26.09], [-2.74, -1.27, 27.04], [-5.2, -6.86, 26.91], [-3.65, -5.24, 27.29], [-11.64, -10.98, 27.26], [-5.34, -3.78, 27.81], [-13.11, -9.4, 27.88], [-4.24, -2.0, 28.72], [-11.91, -7.78, 28.84], [-11.95, -5.65, 28.27], [-4.38, -2.6, 39.52], [-7.39, -3.56, 38.55], [-5.25, -4.53, 37.02], [-6.54, -1.64, 36.19], [-5.24, -4.53, 33.68], [-6.56, -1.63, 32.79], [-4.45, -2.43, 31.16], [-10.97, -11.1, 30.21], [-8.68, -0.68, 39.52], [-1.38, -1.64, 38.55], [-9.55, -2.6, 37.02], [-5.68, -11.26, 36.19], [-9.6, -2.73, 33.51], [-5.56, -11.42, 32.92], [-8.68, -0.92, 31.02], [-4.78, -9.72, 30.34], [-7.82, -10.3, 39.52], [-10.83, -11.26, 38.55], [-3.53, -0.68, 37.02], [-9.98, -9.34, 36.19], [-3.55, -0.59, 33.52], [-10.01, -9.24, 32.75], [-8.21, -9.88, 30.68], [-9.3, -6.97, 30.28], [-12.12, -8.38, 39.52], [-4.81, -9.34, 38.55], [-12.98, -10.3, 37.02], [-3.96, -7.41, 36.19], [-12.95, -10.34, 33.63], [-4.08, -7.49, 32.84], [-12.25, -8.21, 31.21], [-3.6, -5.42, 30.4], [-6.1, -6.45, 39.52], [-9.11, -7.41, 38.55], [-6.97, -8.38, 37.02], [-8.26, -5.49, 36.19], [-6.99, -8.52, 33.54], [-8.11, -5.63, 32.97], [-6.24, -6.7, 31.04], [-7.42, -3.67, 30.46], [-10.4, -4.53, 39.52], [-3.1, -5.49, 38.55], [-11.26, -6.45, 37.02], [-2.24, -3.56, 36.19], [-11.3, -6.36, 33.52], [-2.28, -3.52, 32.7], [-10.99, -4.23, 30.5], [-1.55, -1.3, 30.24]], "relaxed_positions_A": [[-4.28, -0.57, 7.09], [-6.64, -4.06, 6.56], [-9.22, -9.93, 6.7], [-7.82, -2.3, 7.31], [-9.96, -8.48, 8.24], [-6.34, -0.64, 7.8], [-9.09, -6.42, 7.73], [-7.86, -10.59, 8.29], [-10.46, -4.58, 8.23], [-8.99, -3.03, 9.12], [-6.78, -8.76, 9.13], [-10.24, -1.21, 9.57], [-7.81, -6.81, 9.53], [-9.06, -10.94, 10.18], [-6.46, -5.1, 10.13], [-10.3, -9.17, 10.55], [-7.7, -3.47, 10.78], [-6.5, -1.78, 11.29], [-9.08, -7.52, 11.29], [-7.73, -11.51, 11.86], [-10.31, -5.74, 11.86], [-6.4, -9.74, 12.37], [-8.98, -3.97, 12.37], [-7.73, -8.05, 13.02], [-10.31, -2.28, 13.02], [-8.98, -0.58, 13.66], [-6.4, -6.36, 13.66], [-10.31, -10.36, 14.17], [-7.73, -4.59, 14.17], [-9.06, -8.55, 14.76], [-6.49, -2.78, 14.76], [-10.31, -6.9, 15.32], [-7.73, -1.12, 15.32], [-6.49, -11.02, 15.89], [-9.06, -5.25, 15.89], [-7.73, -9.21, 16.48], [-10.31, -3.44, 16.48], [-6.4, -7.44, 16.99], [-8.98, -1.67, 16.99], [-7.73, -5.75, 17.63], [-10.31, -11.53, 17.63], [-8.98, -9.83, 18.27], [-6.4, -4.06, 18.27], [-10.31, -8.06, 18.78], [-7.73, -2.29, 18.78], [-9.06, -6.25, 19.37], [-6.49, -0.48, 19.37], [-10.31, -4.6, 19.94], [-7.73, -10.38, 19.94], [-6.49, -8.72, 20.5], [-9.06, -2.95, 20.5], [-7.73, -6.91, 21.09], [-10.31, -1.14, 21.09], [-6.4, -5.14, 21.6], [-8.98, -10.92, 21.6], [-7.73, -3.45, 22.24], [-10.31, -9.23, 22.24], [-8.98, -7.53, 22.89], [-6.4, -1.76, 22.89], [-10.31, -5.76, 23.4], [-7.73, -11.54, 23.4], [-9.1, -3.94, 23.97], [-6.54, -9.71, 24.0], [-10.35, -2.3, 24.58], [-7.81, -8.08, 24.67], [-6.47, -6.43, 25.12], [-9.07, -0.66, 25.13], [-7.66, -4.56, 25.6], [-10.25, -10.34, 25.69], [-6.37, -2.8, 26.1], [-9.04, -8.55, 26.45], [-7.8, -1.22, 26.93], [-10.35, -6.69, 26.98], [-8.73, -5.15, 27.47], [-6.48, -11.02, 27.56], [-10.4, -3.76, 28.23], [-7.81, -9.36, 28.34], [-9.1, -1.67, 28.73], [-6.32, -7.62, 28.83], [-6.72, -5.55, 28.37], [-9.44, -0.57, 7.09], [-11.79, -4.06, 6.56], [-14.38, -9.93, 6.7], [-2.67, -2.3, 7.31], [-4.81, -8.48, 8.24], [-1.18, -0.64, 7.8], [-3.93, -6.42, 7.73], [-13.01, -10.59, 8.29], [-5.31, -4.58, 8.23], [-3.84, -3.03, 9.12], [-11.93, -8.76, 9.13], [-5.09, -1.21, 9.57], [-12.96, -6.81, 9.53], [-14.22, -10.94, 10.18], [-11.62, -5.1, 10.13], [-5.14, -9.17, 10.55], [-2.55, -3.47, 10.78], [-1.35, -1.78, 11.29], [-3.93, -7.52, 11.29], [-12.89, -11.51, 11.86], [-5.15, -5.74, 11.86], [-11.55, -9.74, 12.37], [-3.82, -3.97, 12.37], [-12.89, -8.05, 13.02], [-5.15, -2.28, 13.02], [-3.82, -0.58, 13.66], [-11.55, -6.36, 13.66], [-5.15, -10.36, 14.17], [-2.58, -4.59, 14.17], [-3.91, -8.55, 14.76], [-1.33, -2.78, 14.76], [-5.15, -6.9, 15.32], [-2.58, -1.12, 15.32], [-11.64, -11.02, 15.89], [-3.91, -5.25, 15.89], [-12.89, -9.21, 16.48], [-5.15, -3.44, 16.48], [-11.55, -7.44, 16.99], [-3.82, -1.67, 16.99], [-2.58, -5.75, 17.63], [-5.15, -11.53, 17.63], [-14.13, -9.83, 18.27], [-11.55, -4.06, 18.27], [-5.15, -8.06, 18.78], [-2.58, -2.29, 18.78], [-3.91, -6.25, 19.37], [-1.33, -0.48, 19.37], [-5.15, -4.6, 19.94], [-12.89, -10.38, 19.94], [-11.64, -8.72, 20.5], [-3.91, -2.95, 20.5], [-12.89, -6.91, 21.09], [-5.15, -1.14, 21.09], [-11.55, -5.14, 21.6], [-14.13, -10.92, 21.6], [-2.58, -3.45, 22.24], [-5.15, -9.23, 22.24], [-3.82, -7.53, 22.89], [-1.25, -1.76, 22.89], [-5.15, -5.76, 23.4], [-12.89, -11.54, 23.4], [-3.9, -3.94, 23.97], [-11.63, -9.72, 23.99], [-5.09, -2.24, 24.48], [-12.89, -8.07, 24.55], [-11.57, -6.44, 25.09], [-3.87, -0.63, 25.16], [-2.42, -4.58, 25.58], [-5.22, -10.42, 25.72], [-11.51, -2.83, 26.33], [-3.94, -8.6, 26.15], [-2.74, -1.27, 27.05], [-5.18, -6.84, 26.96], [-3.56, -5.28, 27.34], [-11.62, -11.0, 27.32], [-5.31, -3.83, 27.84], [-13.1, -9.43, 27.91], [-4.28, -2.01, 28.76], [-12.19, -7.87, 29.15], [-11.85, -5.84, 28.39], [-4.39, -2.58, 39.58], [-7.4, -3.55, 38.61], [-5.26, -4.51, 37.08], [-6.55, -1.62, 36.25], [-5.28, -4.57, 33.75], [-6.56, -1.66, 32.78], [-4.44, -2.41, 31.18], [-11.0, -11.12, 30.26], [-8.69, -0.66, 39.58], [-1.39, -1.62, 38.61], [-9.55, -2.59, 37.08], [-5.69, -11.24, 36.25], [-9.62, -2.74, 33.56], [-5.59, -11.44, 32.94], [-8.69, -0.98, 31.08], [-4.77, -9.76, 30.36], [-7.83, -10.29, 39.58], [-10.84, -11.25, 38.61], [-3.54, -0.66, 37.08], [-9.99, -9.32, 36.25], [-3.56, -0.59, 33.59], [-10.02, -9.27, 32.77], [-8.22, -9.87, 30.67], [-9.36, -7.04, 30.2], [-12.13, -8.36, 39.58], [-4.82, -9.32, 38.61], [-12.99, -10.29, 37.08], [-3.97, -7.39, 36.25], [-13.01, -10.4, 33.74], [-4.18, -7.47, 32.87], [-12.3, -8.26, 31.47], [-3.72, -5.43, 30.42], [-6.11, -6.43, 39.58], [-9.12, -7.4, 38.61], [-6.98, -8.36, 37.08], [-8.27, -5.47, 36.25], [-7.04, -8.53, 33.62], [-8.16, -5.66, 32.97], [-6.34, -6.76, 31.09], [-7.43, -3.69, 30.46], [-10.41, -4.51, 39.58], [-3.1, -5.47, 38.61], [-11.27, -6.44, 37.08], [-2.25, -3.54, 36.25], [-11.3, -6.34, 33.58], [-2.29, -3.51, 32.7], [-11.04, -4.25, 30.48], [-1.56, -1.29, 30.23]], "largest_force_eV_per_A": 0.065}, "notes_on_the_results": {"warnings": ["Alone, the slab of NiSi₃P₄ has states deep in its gap, as a face that isn't fully reconstructed does. Its bare levels, the dipole and the work may therefore be far from a real surface's, and so may the line-up where the crystals hardly bond.", "The Fermi level has reached r²SCAN's own valence band, whose carriers hold it back, so the barriers are less sure. The edges are read just behind the relaxed atoms.", "The joined cell has rearranged, moving an atom of Ni in NiSi₃P₄ by 1.3 Å, and another search could end elsewhere.", "Alone, the slab of NiSi₃P₄ has rearranged, moving an atom of Ni by 1.6 Å. Its bare levels are that slab's, and the work is measured against it."]}, "run_times": ["structure search with the learned potential PET-MAD and D3 (208 atoms): 501 s on 16 vCPUs (Intel Xeon).", "r²SCAN+rVV10 potentials and edges of a bulk crystal in our DFT code (8 atoms): 7 s on 16 vCPUs (Intel Xeon).", "HSE06 band edges of a bulk crystal in our DFT code (8 atoms): 8 s on 16 vCPUs (AMD EPYC).", "r²SCAN+rVV10 relaxation of a slab in our DFT code, 3 runs (160 to 208 atoms): 250 to 699 s each on 16 vCPUs (AMD EPYC, Intel Xeon).", "r²SCAN+rVV10 single point of a slab in our DFT code (208 atoms): 264 s on 60 vCPUs (AMD EPYC).", "r²SCAN+rVV10 single point of a slab in our DFT code, 2 runs (160 atoms): 228 to 397 s each on 16 vCPUs (AMD EPYC, Intel Xeon).", "r²SCAN+rVV10 relaxation of a slab in our DFT code, 3 runs (48 to 208 atoms): 82 to 6,161 s each on 16 vCPUs (AMD EPYC).", "r²SCAN+rVV10 single point of a slab in our DFT code (48 atoms): 335 s on 16 vCPUs (AMD EPYC).", "r²SCAN+rVV10 single point of a slab in our DFT code (208 atoms): 2,342 s on 60 vCPUs (Intel Xeon)."]}